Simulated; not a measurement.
{"material": "Fm-3m TbAs(100) on P6₃/mmc Al₅C₃N(0001)", "family": "metals on semiconductors and insulators", "design": {"substrate": "Al5C3N", "film": "TbAs", "fit": 1}, "method": "One abrupt interface between two stoichiometric slabs in vacuum, at 0 K, with the film strained to the substrate. Indices are on the axes of each space group's standard setting. Each crystal was relaxed beforehand in r²SCAN+rVV10 in VASP. The learned potential PET-MAD ranked its faces and endings, and with D3 chose the arrangement, and but for magnetic metals and some other magnets set the film's thinning and inner displacements and each slab's far face, which DFT holds as they are. r²SCAN+rVV10 in our DFT code (PAW, 480 eV, dipole correction) relaxed up to 6 Å on each side of the interface, and the same atoms of each slab alone, for up to three pairs of endings. The values are those of the pair with the highest work of separation less the cost of its two cuts, which is the potential's less what the bare slabs gain in DFT. Band edges are those of the unstrained bulk crystals in HSE06, plus any spin–orbit shift from r²SCAN in VASP, lined up by the atoms' potentials in each slab's middle, and followed to the interface along any field there.", "check_against_measurements": {"summary": "The barriers were compared with published measurements on 249 pairs, whatever face was measured and with a pair's two barriers related by its measured gap, and were 0.45 eV off for electrons and 0.53 for holes (root mean square), with the largest misses on wide gaps. Their differences between two substrates under one metal beat predicting none, though for electrons only narrowly without the gaps of over 5 eV, but those between two metals on one substrate didn't: they were 0.44 eV off against 0.38, though 70% of those measured at 0.2 eV or more had the right sign. The works were compared with those of 62 pairs, mostly from liquid drops on ceramics or glass and then raised by 28% (the median by which the solid metals' calculated surface energies exceed their liquids' measured surface tensions), and were 0.76 J/m² too high on average, most of all on nitrides, SiC and diamond, and their differences were worse than predicting none (1.04 against 0.54 J/m²). The dipole is unchecked. Where two metals' barriers were calculated to differ by 0.65 eV or more, the measured difference was typically a third of that, so a ranking of metals is the calculation's, and may not hold in real contacts. The 25 electron barriers that were calculated at 0.6 eV or less, with 1.5 eV or more for holes, were 0.5 eV too low on average. About a fifth of the library was added after this comparison: most of its magnets, ordered alloys and semimetals, every crystal of over 24 atoms, and those with Pr, Nd or a noble gas. Eleven electron barriers with those metals, seven of them Cr's, were then 0.77 eV off, or 0.43 without Cr on BN, which was 2.2 eV too low. Three more were stopped unfinished.", "properties": {"electron barrier": {"bar": "missed, with an error in a change of substrate of 0.63 eV, against a bar of 0.40 and 1.31 for predicting no change", "least_change_taken_as_resolved": "0.65 eV"}, "hole barrier": {"bar": "missed, with an error in a change of substrate of 0.80 eV, against a bar of 0.40 and 1.71 for predicting no change", "least_change_taken_as_resolved": "0.8 eV"}}, "failed": {"a barrier's change between two metals on one substrate": "an error of 0.44 eV, against a bar of 0.40 and 0.38 for predicting no change", "work of separation": "an error in a change of 1.04 J/m², against a bar of 0.45 and 0.54 for predicting no change"}}, "known_limit": "Against measurements of liquid metals on crystals with a gap, this method's works of separation did worse than predicting no change. They are those of ideal, clean faces, and can be many times the measured ones, above all on diamond, SiC and nitrides. Where our DFT code holds a lanthanide's 4f shell in the core, it uses pslibrary's PAW files with an added f projector. That projector was set by agreement with VASP, so a repeat in VASP isn't wholly independent.", "warnings": ["The 4f electrons of Tb are held in the core, as for a trivalent atom, by pslibrary's PAW files with an added f projector that was set by agreement with VASP.", "Nothing tests how far the two crystals would react in time, or whether this interface could be grown. Other faces, endings or oxygen contents can give very different values."], "caution": "Some of these results are doubtful; see the notes after them.", "substrate": {"formula": "Al5C3N", "space_group": "P6_3/mmc", "lattice_lengths_A": [3.322, 3.322, 20.757], "face": "(0001)", "cells_in_the_ending": 1, "outer_planes_before_relaxing": "AlC, Al at 2.2 Å", "on_the_relaxed_bare_face": "each element's outermost atom lies at a depth of 0.0 Å for Al, 0.2 Å for C and 8.4 Å for N", "hse06_gap_eV": 2.3, "r2scan_rvv10_gap_without_spin_orbit_coupling_eV": 1.8, "spin_orbit_coupling_included": false, "bare_ionisation_energy_eV": 4.83, "bare_electron_affinity_eV": 2.53}, "film": {"formula": "TbAs", "space_group": "Fm-3m", "lattice_lengths_A": [5.824, 5.824, 5.824], "face": "(100)", "cells_in_the_ending": 1, "outer_planes_before_relaxing": "TbAs, TbAs at 2.9 Å", "on_the_relaxed_bare_face": "each element's outermost atom lies at a depth of 0.0 Å for As and 0.1 Å for Tb", "note": "The lattice lengths are the unstrained crystal's, and the bare levels the strained film's.", "bare_work_function_eV": 4.0}, "fit": "5 cells of TbAs(100) on 9 of Al₅C₃N(0001), with [001] along [1-100], in 86.0 Å² and 202 atoms; the film is strained by +2.7% and −1.2% in the plane and +0.0% along its normal", "values": {"electron_barrier_eV": 1.27, "hole_barrier_eV": 1.04, "work_of_separation_J_per_m2": 0.84, "shortest_distance_across_A": 2.62, "interface_dipole_eV": 0.21}, "standard_errors": {}, "definitions": {"electron_barrier_eV": "The substrate's conduction edge less the Fermi level.", "hole_barrier_eV": "The Fermi level less the substrate's valence edge.", "work_of_separation_J_per_m2": "The energy to part the interface into two relaxed slabs, with the film still strained.", "shortest_distance_across_A": "The shortest distance between an atom of the substrate and one of the film.", "interface_dipole_eV": "How far joining raises the film's levels against the substrate's, from where a common vacuum level puts them."}, "search": ["the learned potential PET-MAD, with D3's dispersion, relaxed 32 placings of 2 pairs of endings, and has a work of separation of 0.80 J/m² for this one", "Al₅C₃N ends, before relaxing and in one cell of its face, in AlC, Al at 2.2 Å", "TbAs ends, before relaxing and in one cell of its face, in TbAs, TbAs at 2.9 Å", "the potential has no spin, and was given Y in place of Tb"], "other_endings": ["in the same DFT with Al₅C₃N ending in AlN, AlC at 2.1 Å, which ranks 0.22 J/m² behind: electron barrier 1.13 eV, hole barrier 1.17 eV, dipole −0.10 eV and work of separation 0.62 J/m², with a bare ionisation energy of 5.27 eV for Al₅C₃N and As–Al nearest across (its joined cell's furthest atom, of Al, moved 0.42 Å)"], "bonding": "shortest distance across 2.62 Å (As–Al, the film's atom first); contacts within 1.17 times their covalent radii and 0.7 Å of both atoms' shortest: As–Al 4.6 per nm² at 2.62–2.74 Å, Tb–C 4.6 per nm² at 2.74–3.00 Å, Tb–Al 12.8 per nm² at 3.16–3.43 Å", "structure": {"cell_A": [[0.0, 5.754, 0.0], [-14.95, -2.877, 0.0], [0.0, 0.0, 44.8]], "symbols": "Al N Al C Al C Al C Al Al N Al C Al C Al C Al Al N Al C Al C Al C Al Al N Al C Al C Al C Al Al N Al C Al C Al C Al Al N Al C Al C Al C Al Al N Al C Al C Al C Al Al N Al C Al C Al C Al Al N Al C Al C Al C Al Al N Al C Al C Al C Al Al N Al C Al C Al C Al Al N Al C Al C Al C Al Al N Al C Al C Al C Al Al N Al C Al C Al C Al Al N Al C Al C Al C Al Al N Al C Al C Al C Al Al N Al C Al C Al C Al Al N Al C Al C Al C Al Tb As Tb As Tb As Tb As Tb As Tb As Tb As Tb As Tb As Tb As Tb As Tb As Tb As Tb As Tb As Tb As Tb As Tb As Tb As Tb As", "substrate_atoms": 162, "positions_from_the_learned_potential_A": [[-11.63, 0.96, 7.41], [-13.29, -0.0, 7.27], [-13.29, -0.0, 9.3], [-11.63, 0.96, 9.62], [-11.63, 0.96, 11.53], [-13.29, -0.0, 12.52], [-13.29, 1.92, 13.52], [-13.29, 1.92, 15.43], [-13.29, -0.0, 15.72], [-13.29, 1.92, 17.71], [-13.29, -0.0, 17.71], [-13.29, -0.0, 19.7], [-13.29, 1.92, 20.0], [-13.28, 1.97, 21.91], [-13.28, -0.0, 22.97], [-11.68, 1.0, 23.98], [-11.59, 0.96, 25.97], [-13.32, 0.07, 26.37], [-8.3, 0.96, 7.41], [-9.96, -0.0, 7.27], [-9.97, -0.0, 9.3], [-8.3, 0.96, 9.62], [-8.31, 0.96, 11.53], [-9.97, -0.0, 12.52], [-9.97, 1.92, 13.52], [-9.97, 1.92, 15.43], [-9.97, -0.0, 15.72], [-9.97, 1.92, 17.71], [-9.97, -0.0, 17.71], [-9.97, -0.0, 19.7], [-9.97, 1.92, 20.0], [-10.0, 1.87, 21.9], [-9.99, 0.0, 22.88], [-8.27, 0.93, 23.76], [-8.3, 0.95, 25.64], [-9.92, -0.04, 25.8], [-9.97, 3.83, 7.41], [-11.63, 2.87, 7.27], [-11.63, 2.87, 9.3], [-9.96, 3.83, 9.62], [-9.97, -1.92, 11.53], [-11.63, 2.88, 12.52], [-11.63, -0.96, 13.52], [-11.63, -0.96, 15.43], [-11.63, 2.88, 15.72], [-11.63, -0.96, 17.71], [-11.63, 2.88, 17.71], [-11.63, 2.88, 19.7], [-11.63, -0.96, 20.0], [-11.67, -0.93, 21.92], [-11.67, 2.87, 22.92], [-10.01, 3.81, 23.76], [-9.98, 3.83, 25.64], [-11.54, 2.92, 26.29], [-4.98, 0.96, 7.41], [-6.64, -0.0, 7.27], [-6.64, -0.0, 9.3], [-4.98, 0.96, 9.62], [-4.98, 0.96, 11.53], [-6.64, -0.0, 12.52], [-6.64, 1.92, 13.52], [-6.64, 1.92, 15.43], [-6.64, -0.0, 15.72], [-6.64, 1.92, 17.71], [-6.64, -0.0, 17.71], [-6.64, -0.0, 19.7], [-6.64, 1.92, 20.0], [-6.6, 1.95, 21.92], [-6.6, -0.01, 22.92], [-4.99, 0.98, 24.04], [-4.96, 0.95, 26.1], [-6.74, 0.04, 26.29], [-6.64, 3.83, 7.41], [-8.3, 2.87, 7.27], [-8.3, 2.87, 9.3], [-6.64, 3.83, 9.62], [-6.64, 3.84, 11.53], [-8.31, 2.88, 12.52], [-8.31, -0.96, 13.52], [-8.31, -0.96, 15.43], [-8.31, 2.88, 15.72], [-8.31, -0.96, 17.71], [-8.31, 2.88, 17.71], [-8.31, 2.88, 19.7], [-8.31, -0.96, 20.0], [-8.27, -1.01, 21.9], [-8.28, 2.88, 22.88], [-6.6, 3.88, 23.98], [-6.69, 3.83, 25.98], [-8.36, 2.84, 25.8], [-1.66, 0.96, 7.41], [-3.32, -0.0, 7.27], [-3.32, -0.0, 9.3], [-1.66, 0.96, 9.62], [-1.66, 0.96, 11.53], [-3.32, -0.0, 12.52], [-3.32, 1.92, 13.52], [-3.32, 1.92, 15.43], [-3.32, -0.0, 15.72], [-3.32, 1.92, 17.71], [-3.32, -0.0, 17.71], [-3.32, -0.0, 19.7], [-3.32, 1.92, 20.0], [-3.37, 1.92, 21.91], [-3.36, -0.0, 22.88], [-1.66, 0.91, 23.71], [-1.66, 0.95, 25.56], [-3.22, -0.0, 26.08], [-3.32, 3.83, 7.41], [-4.98, 2.87, 7.27], [-4.98, 2.87, 9.3], [-3.32, 3.83, 9.62], [-3.32, 3.84, 11.53], [-4.98, 2.88, 12.52], [-4.98, 4.8, 13.52], [-4.98, 4.8, 15.43], [-4.98, 2.88, 15.72], [-4.98, 4.8, 17.71], [-4.98, 2.88, 17.71], [-4.98, 2.88, 19.7], [-4.98, 4.8, 20.0], [-4.99, -0.91, 21.91], [-5.0, 2.87, 22.97], [-3.36, 3.86, 23.87], [-3.3, 3.84, 25.81], [-4.95, 2.95, 26.37], [-13.29, -1.92, 7.41], [-14.95, 2.87, 7.27], [-14.95, 2.87, 9.3], [-13.29, -1.92, 9.62], [-13.29, -1.92, 11.53], [0.0, 0.0, 12.52], [-0.0, 1.92, 13.52], [-0.0, 1.92, 15.43], [0.0, 0.0, 15.72], [-0.0, 1.92, 17.71], [0.0, 0.0, 17.71], [0.0, 0.0, 19.7], [-0.0, 1.92, 20.0], [-14.9, -0.96, 21.91], [-14.91, 2.88, 22.88], [-13.28, -1.9, 24.04], [-13.32, -1.93, 26.1], [-0.11, -0.0, 26.08], [-14.95, 0.96, 7.41], [-1.66, 2.87, 7.27], [-1.66, 2.87, 9.3], [-14.95, 0.96, 9.62], [-14.95, 0.96, 11.53], [-1.66, 2.88, 12.52], [-1.66, 4.8, 13.52], [-1.66, 4.8, 15.43], [-1.66, 2.88, 15.72], [-1.66, 4.8, 17.71], [-1.66, 2.88, 17.71], [-1.66, 2.88, 19.7], [-1.66, 4.8, 20.0], [-1.66, 4.73, 21.89], [-1.66, 2.89, 22.87], [-14.91, 0.98, 23.87], [-0.03, 3.84, 25.81], [-1.66, 2.83, 25.75], [-13.62, 0.63, 37.39], [-13.62, -2.24, 37.53], [-13.61, -2.25, 34.6], [-13.62, 0.63, 34.57], [-13.61, 0.63, 31.7], [-10.62, 0.64, 31.68], [-13.57, -2.19, 28.8], [-13.62, 0.64, 28.9], [-4.65, 3.51, 37.39], [-4.65, 0.63, 37.53], [-4.64, 0.63, 34.6], [-4.65, 3.51, 34.57], [-4.65, 3.51, 31.7], [-1.66, 3.52, 31.68], [-4.7, 0.68, 28.8], [-4.64, 3.52, 28.91], [-1.66, 0.63, 37.39], [-1.66, 3.51, 37.53], [-1.65, 3.51, 34.6], [-1.66, 0.63, 34.57], [-1.66, 0.64, 31.67], [-13.63, -2.24, 31.71], [-1.66, 3.57, 28.81], [-1.66, 0.64, 28.74], [-10.63, 3.51, 37.39], [-10.63, 0.63, 37.53], [-10.62, 0.63, 34.6], [-10.63, 3.51, 34.57], [-10.64, 3.51, 31.68], [-7.64, 3.51, 31.68], [-10.75, 0.69, 28.79], [-10.66, 3.52, 28.82], [-7.64, 0.63, 37.39], [-7.64, 3.51, 37.53], [-7.63, 3.51, 34.6], [-7.64, 0.63, 34.57], [-7.62, 0.63, 31.68], [-4.64, 0.64, 31.71], [-7.52, 3.56, 28.78], [-7.61, 0.64, 28.82]], "relaxed_positions_A": [[-11.63, 0.96, 7.41], [-13.29, -0.0, 7.27], [-13.29, -0.0, 9.3], [-11.63, 0.96, 9.62], [-11.63, 0.96, 11.53], [-13.29, 0.0, 12.52], [-13.29, 1.92, 13.52], [-13.29, 1.92, 15.43], [-13.29, 0.0, 15.72], [-13.29, 1.92, 17.71], [-13.29, 0.0, 17.71], [-13.29, 0.0, 19.7], [-13.29, 1.92, 20.0], [-13.28, 1.97, 21.92], [-13.28, -0.01, 22.98], [-11.67, 0.99, 24.0], [-11.57, 0.95, 25.99], [-13.32, 0.08, 26.4], [-8.3, 0.96, 7.41], [-9.96, -0.0, 7.27], [-9.97, -0.0, 9.3], [-8.3, 0.96, 9.62], [-8.31, 0.96, 11.53], [-9.97, 0.0, 12.52], [-9.97, 1.92, 13.52], [-9.97, 1.92, 15.43], [-9.97, 0.0, 15.72], [-9.97, 1.92, 17.71], [-9.97, 0.0, 17.71], [-9.97, 0.0, 19.7], [-9.97, 1.92, 20.0], [-10.0, 1.87, 21.9], [-9.99, -0.0, 22.87], [-8.27, 0.93, 23.78], [-8.3, 0.95, 25.65], [-9.9, -0.05, 25.86], [-9.97, 3.83, 7.41], [-11.63, 2.87, 7.27], [-11.63, 2.87, 9.3], [-9.96, 3.83, 9.62], [-9.97, -1.92, 11.53], [-11.63, 2.88, 12.52], [-11.63, -0.96, 13.52], [-11.63, -0.96, 15.43], [-11.63, 2.88, 15.72], [-11.63, -0.96, 17.71], [-11.63, 2.88, 17.71], [-11.63, 2.88, 19.7], [-11.63, -0.96, 20.0], [-11.67, -0.93, 21.92], [-11.67, 2.87, 22.93], [-10.0, 3.81, 23.78], [-9.98, 3.83, 25.65], [-11.54, 2.92, 26.33], [-4.98, 0.96, 7.41], [-6.64, -0.0, 7.27], [-6.64, -0.0, 9.3], [-4.98, 0.96, 9.62], [-4.98, 0.96, 11.53], [-6.64, 0.0, 12.52], [-6.64, 1.92, 13.52], [-6.64, 1.92, 15.43], [-6.64, 0.0, 15.72], [-6.64, 1.92, 17.71], [-6.64, 0.0, 17.71], [-6.64, 0.0, 19.7], [-6.64, 1.92, 20.0], [-6.61, 1.95, 21.92], [-6.61, -0.01, 22.93], [-4.99, 0.98, 24.08], [-4.95, 0.95, 26.12], [-6.74, 0.04, 26.33], [-6.64, 3.83, 7.41], [-8.3, 2.87, 7.27], [-8.3, 2.87, 9.3], [-6.64, 3.83, 9.62], [-6.64, 3.84, 11.53], [-8.31, 2.88, 12.52], [-8.31, -0.96, 13.52], [-8.31, -0.96, 15.43], [-8.31, 2.88, 15.72], [-8.31, -0.96, 17.71], [-8.31, 2.88, 17.71], [-8.31, 2.88, 19.7], [-8.31, -0.96, 20.0], [-8.27, -1.01, 21.9], [-8.29, 2.87, 22.87], [-6.61, 3.87, 24.0], [-6.7, 3.83, 25.99], [-8.37, 2.83, 25.86], [-1.66, 0.96, 7.41], [-3.32, -0.0, 7.27], [-3.32, -0.0, 9.3], [-1.66, 0.96, 9.62], [-1.66, 0.96, 11.53], [-3.32, 0.0, 12.52], [-3.32, 1.92, 13.52], [-3.32, 1.92, 15.43], [-3.32, 0.0, 15.72], [-3.32, 1.92, 17.71], [-3.32, 0.0, 17.71], [-3.32, 0.0, 19.7], [-3.32, 1.92, 20.0], [-3.37, 1.91, 21.92], [-3.36, -0.01, 22.88], [-1.66, 0.91, 23.73], [-1.66, 0.94, 25.57], [-3.21, -0.01, 26.12], [-3.32, 3.83, 7.41], [-4.98, 2.87, 7.27], [-4.98, 2.87, 9.3], [-3.32, 3.83, 9.62], [-3.32, 3.84, 11.53], [-4.98, 2.88, 12.52], [-4.98, 4.8, 13.52], [-4.98, 4.8, 15.43], [-4.98, 2.88, 15.72], [-4.98, 4.8, 17.71], [-4.98, 2.88, 17.71], [-4.98, 2.88, 19.7], [-4.98, 4.8, 20.0], [-4.99, -0.9, 21.92], [-5.0, 2.87, 22.98], [-3.36, 3.85, 23.89], [-3.29, 3.83, 25.82], [-4.95, 2.96, 26.4], [-13.29, -1.92, 7.41], [-14.95, 2.87, 7.27], [-14.95, 2.87, 9.3], [-13.29, -1.92, 9.62], [-13.29, -1.92, 11.53], [0.0, 0.0, 12.52], [0.0, 1.92, 13.52], [0.0, 1.92, 15.43], [0.0, 0.0, 15.72], [0.0, 1.92, 17.71], [0.0, 0.0, 17.71], [0.0, 0.0, 19.7], [0.0, 1.92, 20.0], [-14.9, -0.96, 21.92], [-14.91, 2.87, 22.88], [-13.28, -1.9, 24.08], [-13.32, -1.93, 26.12], [-0.12, -0.01, 26.12], [-14.95, 0.96, 7.41], [-1.66, 2.87, 7.27], [-1.66, 2.87, 9.3], [-14.95, 0.96, 9.62], [-14.95, 0.96, 11.53], [-1.66, 2.88, 12.52], [-1.66, 4.8, 13.52], [-1.66, 4.8, 15.43], [-1.66, 2.88, 15.72], [-1.66, 4.8, 17.71], [-1.66, 2.88, 17.71], [-1.66, 2.88, 19.7], [-1.66, 4.8, 20.0], [-1.66, 4.73, 21.89], [-1.66, 2.88, 22.86], [-14.91, 0.98, 23.89], [-0.03, 3.83, 25.82], [-1.66, 2.81, 25.8], [-13.62, 0.66, 37.45], [-13.62, -2.22, 37.59], [-13.62, -2.22, 34.67], [-13.62, 0.66, 34.64], [-13.62, 0.66, 31.77], [-10.61, 0.66, 31.74], [-13.56, -2.14, 28.84], [-13.62, 0.69, 28.92], [-4.65, 3.53, 37.45], [-4.65, 0.66, 37.59], [-4.65, 0.65, 34.67], [-4.65, 3.53, 34.64], [-4.65, 3.54, 31.77], [-1.66, 3.54, 31.73], [-4.7, 0.74, 28.84], [-4.65, 3.57, 28.92], [-1.66, 0.66, 37.45], [-1.66, 3.53, 37.59], [-1.66, 3.53, 34.67], [-1.66, 0.66, 34.64], [-1.66, 0.66, 31.74], [-13.63, -2.22, 31.76], [-1.66, 3.64, 28.85], [-1.66, 0.7, 28.74], [-10.63, 3.53, 37.45], [-10.63, 0.66, 37.59], [-10.63, 0.65, 34.67], [-10.63, 3.53, 34.64], [-10.64, 3.54, 31.75], [-7.65, 3.54, 31.74], [-10.72, 0.74, 28.85], [-10.65, 3.56, 28.84], [-7.64, 0.66, 37.45], [-7.64, 3.53, 37.59], [-7.64, 3.53, 34.67], [-7.64, 0.66, 34.64], [-7.63, 0.66, 31.75], [-4.63, 0.66, 31.76], [-7.54, 3.61, 28.85], [-7.62, 0.68, 28.84]], "largest_force_eV_per_A": 0.056}, "notes_on_the_results": {"warnings": ["TbAs has few states at its Fermi level, which its faces, strain or doping can therefore move, and it's calculated without spin–orbit coupling."]}, "run_times": ["structure search with the learned potential PET-MAD and D3 (202 atoms): 461 s on 16 vCPUs (AMD EPYC).", "r²SCAN+rVV10 potentials and edges of a bulk crystal in our DFT code (18 atoms): 10 s on 16 vCPUs (AMD EPYC).", "HSE06 band edges of a bulk crystal in our DFT code (18 atoms): 8 s on 16 vCPUs (AMD EPYC).", "r²SCAN+rVV10 relaxation of a slab in our DFT code, 5 runs (40 to 202 atoms): 50 to 1,741 s each on 16 vCPUs (Intel Xeon).", "r²SCAN+rVV10 single point of a slab in our DFT code, 2 runs (202 atoms): 423 to 567 s each on 60 vCPUs (Intel Xeon).", "r²SCAN+rVV10 single point of a slab in our DFT code, 3 runs (40 to 162 atoms): 157 to 506 s each on 16 vCPUs (Intel Xeon)."]}